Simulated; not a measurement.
{"material": "Fd-3m ScNi₂(110) on P-4m2 InGaAs₂(112) [zincblende (110)]", "family": "metals on semiconductors and insulators", "design": {"substrate": "InGaAs2", "film": "ScNi2", "fit": 1}, "method": "One abrupt interface between two stoichiometric slabs in vacuum, at 0 K, with the film strained to the substrate. Indices are on the axes of each space group's standard setting. Each crystal was relaxed beforehand in r²SCAN+rVV10 in VASP. The learned potential PET-MAD ranked its faces and endings, and with D3 chose the arrangement, and but for magnetic metals and some other magnets set the film's thinning and inner displacements and each slab's far face, which DFT holds as they are. r²SCAN+rVV10 in our DFT code (PAW, 480 eV, dipole correction) relaxed up to 6 Å on each side of the interface, and the same atoms of each slab alone, for up to three pairs of endings. The values are those of the pair with the highest work of separation less the cost of its two cuts, which is the potential's less what the bare slabs gain in DFT. Band edges are those of the unstrained bulk crystals in HSE06, plus any spin–orbit shift from r²SCAN in VASP, lined up by the atoms' potentials in each slab's middle, and followed to the interface along any field there.", "check_against_measurements": {"summary": "The barriers were compared with published measurements on 249 pairs, whatever face was measured and with a pair's two barriers related by its measured gap, and were 0.45 eV off for electrons and 0.53 for holes (root mean square), with the largest misses on wide gaps. Their differences between two substrates under one metal beat predicting none, though for electrons only narrowly without the gaps of over 5 eV, but those between two metals on one substrate didn't: they were 0.44 eV off against 0.38, though 70% of those measured at 0.2 eV or more had the right sign. The works were compared with those of 62 pairs, mostly from liquid drops on ceramics or glass and then raised by 28% (the median by which the solid metals' calculated surface energies exceed their liquids' measured surface tensions), and were 0.76 J/m² too high on average, most of all on nitrides, SiC and diamond, and their differences were worse than predicting none (1.04 against 0.54 J/m²). The dipole is unchecked. Where two metals' barriers were calculated to differ by 0.65 eV or more, the measured difference was typically a third of that, so a ranking of metals is the calculation's, and may not hold in real contacts. The 25 electron barriers that were calculated at 0.6 eV or less, with 1.5 eV or more for holes, were 0.5 eV too low on average. About a fifth of the library was added after this comparison: most of its magnets, ordered alloys and semimetals, every crystal of over 24 atoms, and those with Pr, Nd or a noble gas. Eleven electron barriers with those metals, seven of them Cr's, were then 0.77 eV off, or 0.43 without Cr on BN, which was 2.2 eV too low. Three more were stopped unfinished.", "properties": {"electron barrier": {"bar": "missed, with an error in a change of substrate of 0.63 eV, against a bar of 0.40 and 1.31 for predicting no change", "least_change_taken_as_resolved": "0.65 eV"}, "hole barrier": {"bar": "missed, with an error in a change of substrate of 0.80 eV, against a bar of 0.40 and 1.71 for predicting no change", "least_change_taken_as_resolved": "0.8 eV"}}, "failed": {"a barrier's change between two metals on one substrate": "an error of 0.44 eV, against a bar of 0.40 and 0.38 for predicting no change", "work of separation": "an error in a change of 1.04 J/m², against a bar of 0.45 and 0.54 for predicting no change"}}, "known_limit": "Against measurements of liquid metals on crystals with a gap, this method's works of separation did worse than predicting no change. They are those of ideal, clean faces, and can be many times the measured ones, above all on diamond, SiC and nitrides.", "warnings": ["InGaAs₂ is a small ordered cell, which stands for a crystal whose mixed atoms are usually disordered. Its gap and band edges may differ from a random one's by a few tenths of an eV.", "Nothing tests how far the two crystals would react in time, or whether this interface could be grown. Other faces, endings or oxygen contents can give very different values."], "caution": "Some of these results are doubtful; see the notes after them.", "substrate": {"formula": "InGaAs2", "space_group": "P-4m2", "lattice_lengths_A": [4.129, 4.129, 5.929], "face": "(112)", "cells_in_the_ending": 1, "outer_planes_before_relaxing": "InGaAs₂, InGaAs₂ at 2.2 Å", "on_the_relaxed_bare_face": "each element's outermost atom lies at a depth of 0.0 Å for As, 0.7 Å for In and 0.8 Å for Ga", "hse06_gap_eV": 0.56, "r2scan_rvv10_gap_without_spin_orbit_coupling_eV": 0.33, "spin_orbit_coupling_included": true, "bare_ionisation_energy_eV": 5.05, "bare_electron_affinity_eV": 4.49}, "film": {"formula": "ScNi2", "space_group": "Fd-3m", "lattice_lengths_A": [6.838, 6.838, 6.838], "face": "(110)", "cells_in_the_ending": 1, "outer_planes_before_relaxing": "Ni₂, Sc₂Ni₂ at 1.2 Å, Ni₂ at 2.4 Å", "on_the_relaxed_bare_face": "each element's outermost atom lies at a depth of 0.0 Å for Ni and 0.9 Å for Sc", "note": "The lattice lengths are the unstrained crystal's, and the bare levels the strained film's.", "bare_work_function_eV": 4.25}, "fit": "3 cells of ScNi₂(110) on 2 of InGaAs₂(112), with [1-1-2] along [11-1], in 97.2 Å² and 178 atoms; the film is strained by −0.6% and −1.4% in the plane and +0.9% along its normal", "values": {"electron_barrier_eV": 0.05, "hole_barrier_eV": 0.51, "work_of_separation_J_per_m2": 2.59, "shortest_distance_across_A": 2.32, "interface_dipole_eV": -0.29}, "standard_errors": {"electron_barrier_eV": 0.2, "hole_barrier_eV": 0.2, "interface_dipole_eV": 0.2}, "definitions": {"electron_barrier_eV": "The substrate's conduction edge less the Fermi level.", "hole_barrier_eV": "The Fermi level less the substrate's valence edge.", "work_of_separation_J_per_m2": "The energy to part the interface into two relaxed slabs, with the film still strained.", "shortest_distance_across_A": "The shortest distance between an atom of the substrate and one of the film.", "interface_dipole_eV": "How far joining raises the film's levels against the substrate's, from where a common vacuum level puts them.", "standard_errors": "Rough allowances for tied endings, a field in a slab, charge in r²SCAN's bands or a semimetal's gap on the k-mesh. They aren't statistical, and leave out the method's own error."}, "search": ["the learned potential PET-MAD, with D3's dispersion, relaxed 64 placings of 3 pairs of endings, and has a work of separation of 2.75 J/m² for this one", "InGaAs₂ ends, before relaxing and in one cell of its face, in InGaAs₂, InGaAs₂ at 2.2 Å", "ScNi₂ ends, before relaxing and in one cell of its face, in Ni₂, Sc₂Ni₂ at 1.2 Å, Ni₂ at 2.4 Å", "InGaAs₂'s indices are on its ordered cell's axes, and its (112) is the (110) face of its parent zincblende"], "other_endings": ["in the same DFT with ScNi₂ ending in Sc₂Ni₂, Ni₂ at 1.2 Å, Sc₂Ni₂ at 2.4 Å, which ranks 0.31 J/m² behind: electron barrier −0.10 eV, hole barrier 0.66 eV, dipole −0.75 eV and work of separation 2.29 J/m², with a bare work function of 3.64 eV for ScNi₂ and Ni–As nearest across (its joined cell's furthest atom, of Ga, moved 2.14 Å; less sure, for charge in r²SCAN's own bands, a negative barrier, a rearranged joined cell and the start of a reaction or of mixing)", "in the same DFT with ScNi₂ ending in Ni, Sc₂Ni₂ at 1.2 Å, Ni₂ at 2.4 Å (the cut goes through a plane of Ni₂, and leaves it partly filled, with Ni), which ranks 0.48 J/m² behind: electron barrier 0.03 eV, hole barrier 0.53 eV, dipole −0.44 eV and work of separation 2.10 J/m², with a bare work function of 4.07 eV for ScNi₂ and Ni–As nearest across (its joined cell's furthest atom, of In, moved 1.07 Å; less sure, for charge in r²SCAN's own bands)"], "bonding": "shortest distance across 2.32 Å (Ni–As, the film's atom first); contacts within 1.17 times their covalent radii and 0.7 Å of both atoms' shortest: Ni–As 11.3 per nm² at 2.32–2.53 Å, Ni–Ga 6.2 per nm² at 2.36–2.63 Å, Ni–In 7.2 per nm² at 2.47–2.89 Å, Sc–As 5.1 per nm² at 2.72–2.91 Å, Sc–Ga 3.1 per nm² at 2.83–2.99 Å, Sc–In 3.1 per nm² at 3.01–3.08 Å", "structure": {"cell_A": [[0.0, 8.321, 0.0], [-11.678, 0.0, 0.0], [0.0, 0.0, 48.0]], "symbols": "As In Ga As As In Ga As As In Ga As As In Ga As As In Ga As As In Ga As As In Ga As As In Ga As As In Ga As As In Ga As As In Ga As As In Ga As As In Ga As As In Ga As As In Ga As As In Ga As As In Ga As As In Ga As As In Ga As As In Ga As As In Ga As As In Ga As Sc Sc Ni Ni Ni Ni Sc Sc Ni Ni Ni Ni Sc Sc Ni Ni Ni Ni Sc Sc Ni Ni Ni Ni Sc Sc Ni Ni Ni Ni Sc Sc Ni Ni Ni Ni Sc Sc Ni Ni Ni Ni Sc Sc Ni Ni Ni Ni Sc Sc Ni Ni Ni Ni Sc Sc Ni Ni Ni Ni Sc Sc Ni Ni Ni Ni Sc Sc Ni Ni Ni Ni Sc Sc Ni Ni Ni Ni Sc Sc Ni Ni Ni Ni Sc Sc Ni Ni Ni Ni", "substrate_atoms": 88, "positions_from_the_learned_potential_A": [[-1.53, 1.68, 7.33], [-6.25, 3.92, 8.07], [-0.42, 8.0, 8.13], [-1.76, 6.08, 7.49], [-4.37, 7.96, 9.67], [-2.9, 1.8, 9.6], [-2.91, 5.97, 9.68], [-4.36, 3.97, 9.84], [-1.47, 5.92, 11.72], [-5.86, 8.09, 11.84], [-5.86, 3.9, 11.83], [-1.51, 1.92, 11.86], [-4.38, 3.85, 13.81], [-2.92, 6.02, 13.89], [-2.92, 1.86, 13.89], [-4.38, 8.18, 13.98], [-1.46, 1.8, 15.89], [-0.0, 3.97, 15.97], [-5.84, 8.13, 15.97], [-1.46, 6.13, 16.06], [-4.38, 8.08, 17.97], [-2.92, 1.92, 18.05], [-2.92, 6.08, 18.05], [-4.38, 4.09, 18.14], [-1.46, 6.03, 20.05], [-5.84, 8.19, 20.13], [-0.0, 4.03, 20.13], [-1.46, 2.04, 20.22], [-4.38, 3.98, 22.13], [-2.92, 6.15, 22.21], [-2.92, 1.98, 22.21], [-4.38, 8.31, 22.3], [-1.44, 1.93, 24.19], [-5.84, 4.11, 24.27], [-5.86, 8.26, 24.29], [-1.48, 6.23, 24.39], [-4.43, 8.21, 26.31], [-2.83, 1.98, 26.4], [-2.97, 6.22, 26.35], [-4.33, 4.16, 26.39], [-1.88, 6.44, 28.55], [-5.06, 0.47, 28.78], [-5.39, 3.76, 28.54], [-1.71, 2.43, 28.82], [-7.37, 1.68, 7.33], [-0.41, 3.92, 8.07], [-6.26, 8.0, 8.13], [-7.6, 6.08, 7.49], [-10.21, 7.96, 9.67], [-8.74, 1.8, 9.6], [-8.75, 5.97, 9.68], [-10.2, 3.97, 9.84], [-7.31, 5.92, 11.72], [-0.02, 8.09, 11.84], [-0.02, 3.9, 11.83], [-7.34, 1.92, 11.86], [-10.22, 3.85, 13.81], [-8.76, 6.02, 13.89], [-8.76, 1.86, 13.89], [-10.22, 8.18, 13.98], [-7.3, 1.8, 15.89], [-5.84, 3.97, 15.97], [-0.0, 8.13, 15.97], [-7.3, 6.13, 16.06], [-10.22, 8.08, 17.97], [-8.76, 1.92, 18.05], [-8.76, 6.08, 18.05], [-10.22, 4.09, 18.14], [-7.3, 6.03, 20.05], [-0.0, 8.19, 20.13], [-5.84, 4.03, 20.13], [-7.3, 2.04, 20.22], [-10.22, 3.98, 22.13], [-8.76, 6.15, 22.21], [-8.76, 1.98, 22.21], [-10.22, 8.31, 22.3], [-7.27, 1.94, 24.18], [-11.67, 4.09, 24.3], [-0.07, 8.23, 24.19], [-7.31, 6.25, 24.46], [-10.22, 8.16, 26.08], [-8.79, 2.02, 26.26], [-8.82, 6.17, 26.44], [-10.24, 4.17, 26.5], [-8.41, 6.43, 28.96], [-11.42, 8.16, 28.3], [-10.97, 3.8, 28.83], [-7.53, 2.18, 28.59], [-1.34, 7.95, 40.67], [-9.93, 7.73, 40.67], [-7.58, 6.46, 40.47], [-9.52, 5.07, 40.49], [-11.41, 1.5, 39.63], [-11.53, 5.86, 39.64], [-9.04, 6.45, 38.25], [-10.01, 3.69, 38.25], [-11.47, 7.84, 38.33], [-9.52, 0.91, 38.33], [-11.48, 5.78, 37.11], [-11.46, 1.59, 37.12], [-1.26, 7.85, 35.9], [-10.0, 7.84, 35.9], [-7.58, 6.46, 35.9], [-9.52, 5.07, 35.9], [-11.45, 1.61, 34.73], [-11.45, 5.77, 34.69], [-9.05, 6.46, 33.43], [-9.99, 3.68, 33.43], [-11.47, 7.86, 33.49], [-9.51, 0.91, 33.51], [-11.43, 5.85, 32.24], [-11.42, 1.61, 32.33], [-1.33, 7.94, 30.9], [-9.95, 7.82, 30.96], [-7.53, 6.43, 31.12], [-9.54, 5.1, 30.81], [-11.49, 1.68, 29.97], [-11.59, 5.9, 29.82], [-9.12, 2.41, 40.67], [-6.04, 2.18, 40.67], [-3.69, 0.91, 40.47], [-5.63, 7.84, 40.49], [-7.51, 4.28, 39.63], [-7.64, 0.31, 39.64], [-5.15, 0.9, 38.25], [-6.12, 6.47, 38.25], [-7.58, 2.3, 38.33], [-5.63, 3.68, 38.33], [-7.58, 0.23, 37.11], [-7.57, 4.37, 37.12], [-9.04, 2.3, 35.9], [-6.11, 2.29, 35.9], [-3.69, 0.91, 35.9], [-5.63, 7.84, 35.9], [-7.6, 4.38, 34.68], [-7.57, 0.22, 34.71], [-5.15, 0.9, 33.48], [-6.12, 6.44, 33.49], [-7.58, 2.29, 33.47], [-5.66, 3.71, 33.48], [-7.6, 0.23, 32.29], [-7.62, 4.33, 32.22], [-9.09, 2.4, 30.86], [-6.08, 2.26, 31.0], [-3.71, 0.87, 31.21], [-5.62, 7.81, 31.17], [-7.44, 4.34, 29.73], [-7.58, 0.2, 29.86], [-5.23, 5.18, 40.67], [-2.14, 4.96, 40.67], [-11.47, 3.68, 40.47], [-1.74, 2.29, 40.49], [-3.62, 7.05, 39.63], [-3.75, 3.09, 39.64], [-1.25, 3.68, 38.25], [-2.23, 0.92, 38.25], [-3.69, 5.07, 38.33], [-1.74, 6.46, 38.33], [-3.69, 3.0, 37.11], [-3.68, 7.14, 37.12], [-5.15, 5.08, 35.9], [-2.22, 5.07, 35.9], [-11.47, 3.69, 35.9], [-1.74, 2.29, 35.9], [-3.66, 7.13, 34.74], [-3.71, 3.0, 34.72], [-1.27, 3.72, 33.46], [-2.2, 0.89, 33.48], [-3.68, 5.06, 33.51], [-1.72, 6.45, 33.47], [-3.72, 3.02, 32.32], [-3.68, 7.11, 32.36], [-5.18, 5.15, 31.0], [-2.14, 4.87, 30.78], [-11.46, 3.73, 31.19], [-1.76, 2.27, 31.23], [-3.58, 7.03, 30.02], [-3.72, 2.87, 29.93]], "relaxed_positions_A": [[-1.53, 1.68, 7.33], [-6.25, 3.92, 8.07], [-0.42, 8.0, 8.13], [-1.76, 6.08, 7.49], [-4.37, 7.96, 9.67], [-2.9, 1.8, 9.6], [-2.91, 5.97, 9.68], [-4.36, 3.97, 9.84], [-1.47, 5.92, 11.72], [-5.86, 8.09, 11.84], [-5.86, 3.9, 11.83], [-1.51, 1.92, 11.86], [-4.38, 3.85, 13.81], [-2.92, 6.02, 13.89], [-2.92, 1.86, 13.89], [-4.38, 8.18, 13.98], [-1.46, 1.8, 15.89], [0.0, 3.97, 15.97], [-5.84, 8.13, 15.97], [-1.46, 6.13, 16.06], [-4.38, 8.08, 17.97], [-2.92, 1.92, 18.05], [-2.92, 6.08, 18.05], [-4.38, 4.09, 18.14], [-1.46, 6.03, 20.05], [-5.84, 8.19, 20.13], [0.0, 4.03, 20.13], [-1.46, 2.04, 20.22], [-4.38, 3.98, 22.13], [-2.92, 6.15, 22.21], [-2.92, 1.98, 22.21], [-4.38, 8.31, 22.3], [-1.45, 1.91, 24.19], [-5.83, 4.1, 24.29], [-5.86, 8.25, 24.29], [-1.48, 6.24, 24.39], [-4.45, 8.19, 26.32], [-2.8, 1.95, 26.42], [-2.99, 6.21, 26.36], [-4.31, 4.13, 26.39], [-1.87, 6.44, 28.56], [-5.05, 0.57, 28.79], [-5.39, 3.76, 28.55], [-1.66, 2.43, 28.83], [-7.37, 1.68, 7.33], [-0.41, 3.92, 8.07], [-6.26, 8.0, 8.13], [-7.6, 6.08, 7.49], [-10.21, 7.96, 9.67], [-8.74, 1.8, 9.6], [-8.75, 5.97, 9.68], [-10.2, 3.97, 9.84], [-7.31, 5.92, 11.72], [-0.02, 8.09, 11.84], [-0.02, 3.9, 11.83], [-7.34, 1.92, 11.86], [-10.22, 3.85, 13.81], [-8.76, 6.02, 13.89], [-8.76, 1.86, 13.89], [-10.22, 8.18, 13.98], [-7.3, 1.8, 15.89], [-5.84, 3.97, 15.97], [0.0, 8.13, 15.97], [-7.3, 6.13, 16.06], [-10.22, 8.08, 17.97], [-8.76, 1.92, 18.05], [-8.76, 6.08, 18.05], [-10.22, 4.09, 18.14], [-7.3, 6.03, 20.05], [0.0, 8.19, 20.13], [-5.84, 4.03, 20.13], [-7.3, 2.04, 20.22], [-10.22, 3.98, 22.13], [-8.76, 6.15, 22.21], [-8.76, 1.98, 22.21], [-10.22, 8.31, 22.3], [-7.28, 1.93, 24.18], [-11.68, 4.08, 24.3], [-0.06, 8.23, 24.21], [-7.3, 6.25, 24.44], [-10.21, 8.17, 26.1], [-8.79, 2.04, 26.28], [-8.79, 6.17, 26.44], [-10.24, 4.19, 26.49], [-8.35, 6.4, 28.96], [-11.48, 8.2, 28.31], [-10.81, 3.8, 28.87], [-7.55, 2.16, 28.62], [-1.34, 7.95, 40.7], [-9.93, 7.73, 40.7], [-7.58, 6.46, 40.5], [-9.52, 5.06, 40.52], [-11.41, 1.5, 39.67], [-11.53, 5.86, 39.67], [-9.04, 6.45, 38.28], [-10.01, 3.69, 38.28], [-11.47, 7.84, 38.36], [-9.52, 0.91, 38.36], [-11.48, 5.77, 37.14], [-11.46, 1.59, 37.15], [-1.26, 7.85, 35.93], [-10.0, 7.84, 35.93], [-7.58, 6.46, 35.93], [-9.52, 5.07, 35.93], [-11.45, 1.6, 34.74], [-11.46, 5.77, 34.7], [-9.05, 6.46, 33.44], [-10.0, 3.68, 33.46], [-11.47, 7.86, 33.51], [-9.51, 0.9, 33.51], [-11.44, 5.86, 32.26], [-11.43, 1.61, 32.36], [-1.34, 7.96, 30.92], [-9.93, 7.82, 30.95], [-7.52, 6.43, 31.13], [-9.56, 5.11, 30.77], [-11.46, 1.69, 29.99], [-11.6, 5.91, 29.83], [-9.12, 2.4, 40.7], [-6.04, 2.18, 40.7], [-3.69, 0.91, 40.5], [-5.63, 7.84, 40.52], [-7.51, 4.28, 39.67], [-7.64, 0.31, 39.67], [-5.15, 0.9, 38.28], [-6.12, 6.46, 38.28], [-7.58, 2.3, 38.36], [-5.63, 3.68, 38.36], [-7.58, 0.23, 37.14], [-7.57, 4.37, 37.15], [-9.04, 2.3, 35.93], [-6.11, 2.29, 35.93], [-3.69, 0.91, 35.93], [-5.63, 7.84, 35.93], [-7.6, 4.37, 34.7], [-7.58, 0.23, 34.73], [-5.15, 0.9, 33.52], [-6.12, 6.43, 33.52], [-7.58, 2.29, 33.48], [-5.66, 3.71, 33.49], [-7.57, 0.2, 32.32], [-7.62, 4.35, 32.24], [-9.1, 2.42, 30.89], [-6.09, 2.27, 31.04], [-3.71, 0.87, 31.21], [-5.61, 7.81, 31.16], [-7.45, 4.31, 29.74], [-7.59, 0.2, 29.88], [-5.23, 5.18, 40.7], [-2.14, 4.96, 40.7], [-11.47, 3.68, 40.5], [-1.74, 2.29, 40.52], [-3.62, 7.05, 39.67], [-3.75, 3.09, 39.67], [-1.26, 3.67, 38.28], [-2.23, 0.92, 38.28], [-3.69, 5.07, 38.36], [-1.74, 6.46, 38.36], [-3.69, 3.0, 37.14], [-3.68, 7.14, 37.15], [-5.15, 5.08, 35.93], [-2.22, 5.06, 35.93], [-11.47, 3.68, 35.93], [-1.74, 2.29, 35.93], [-3.65, 7.13, 34.75], [-3.72, 3.0, 34.74], [-1.28, 3.73, 33.48], [-2.2, 0.91, 33.51], [-3.69, 5.07, 33.52], [-1.72, 6.45, 33.49], [-3.72, 3.01, 32.34], [-3.68, 7.12, 32.36], [-5.19, 5.17, 31.0], [-2.14, 4.86, 30.76], [-11.47, 3.75, 31.21], [-1.76, 2.28, 31.26], [-3.59, 7.04, 30.0], [-3.71, 2.86, 29.93]], "largest_force_eV_per_A": 0.021}, "notes_on_the_results": {"warnings": ["The Fermi level has reached r²SCAN's own conduction band, whose carriers hold it back, so the barriers are less sure. The edges are read just behind the relaxed atoms.", "The joined cell has rearranged, moving an atom of As in InGaAs₂ by 1.2 Å, and another search could end elsewhere.", "The crystals have begun to react or mix, and the values include that. These atoms have lost at least half of their shortest bonds to their own crystal, and are bonded to the other: 1 As of InGaAs₂ (from Ga to Ni)."]}, "run_times": ["structure search with the learned potential PET-MAD and D3 (178 atoms): 682 s on 16 vCPUs (AMD EPYC).", "r²SCAN+rVV10 potentials and edges of a bulk crystal in our DFT code (4 atoms): 6 s on 16 vCPUs (AMD EPYC).", "HSE06 band edges of a bulk crystal in our DFT code (4 atoms): 7 s on 16 vCPUs (AMD EPYC).", "r²SCAN+rVV10 relaxation of a slab in our DFT code, 7 runs (88 to 178 atoms): 85 to 1,168 s each on 16 vCPUs (Intel Xeon).", "r²SCAN+rVV10 single point of a slab in our DFT code, 3 runs (178 atoms): 457 to 698 s each on 60 vCPUs (AMD EPYC, Intel Xeon).", "r²SCAN+rVV10 single point of a slab in our DFT code, 4 runs (88 to 90 atoms): 86 to 294 s each on 16 vCPUs (Intel Xeon)."]}